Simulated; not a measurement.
{"series": "Sn clusters on hydroxylated α-Al₂O₃(0001), with 15.3 bridging OH per nm²", "what_changes": "the number of atoms", "about": "These values are gathered from the members' own records, and the series may have further members that aren't given here. A pair of members is compared in the methods that have both. The methods disagree on it if two put it in opposite orders, each by more than any stated margin, and it's otherwise too close to tell if one is within that margin. Signs are counted likewise. A percentage is null where the mean size is within the margin. Agreement between methods doesn't show that they're right.", "quantities": [{"quantity": "binding of the last atom, against a lone adatom, in eV", "methods_and_checks": ["Slab DFT in our DFT code, on the lowest flat and heaped clusters that a search with learned potentials and DFT found. Each semilocal method relaxed those, and any hybrid's or VASP's values are single points. A positive binding is a gain. One that breaks or much stretches a bond of the slab counts as reacted, and is used only where no other was found, or where most clusters react. A cluster is heaped if an atom sits on top of others, or stands over 1.2 Å above one and clearly further from the slab, so an upright one counts. Any other is called flat, and can be tilted, puckered or even three-dimensional. Either may be a saddle. This method missed our own marks against measurements. In r²SCAN+rVV10, dimers' binding on metals had a median error of 47% (0.09 eV; always guessing the measured median gives 34%), too strong in 6 of 14, with the right sign in 10 of 11 changes over 0.1 eV. Lone atoms' binding, nearly all on metals, had a median error of 26% (0.53 eV; always guessing the measured median gives 15%), too strong in 21 of 26, with the right sign in 48 of 62 changes over 0.1 eV. Whether the flat cluster of six is the lower gave the observed wetting in 50 of 59 pairs, and wrongly said 'wets' in 9 and 'does not wet' in 0, while guessing that metals alone are wetted gets 50. No nitride, silica or passivated face was among these. The search can miss a form's lowest cluster, and the slab, its mesh or a sheet's cell can be too small. A search of twice the effort from another seed, on 25 random pairs whose surface mostly stays intact, ended over 0.1 eV lower for 8 of 129 structures and as much higher for 1 (by at most 1.2 eV, or 11% of that one's binding against free atoms). It found 6 forms that the first hadn't, and missed 3. With a denser mesh (and a metal one layer thicker) or a wider sheet, the binding per atom of 12 clusters of four against free atoms moved by at most 0.09 eV (2%). Heaped less flat moved by at most 0.11 eV (10% of its mean size), but for one case whose new search missed the lowest heap, by 2.0 eV."], "members": [{"member": "2 atoms", "note": "Its own record lists doubts.", "r²SCAN+rVV10": 1.39, "PBEsol": 1.87, "rev-vdW-DF2": 1.65, "HSE06+D3(BJ)": 1.48}, {"member": "3 atoms", "note": "Its flat form's atoms differ in height by 1.0 Å, so that form isn't a level layer. Its own record lists doubts.", "r²SCAN+rVV10": 1.14, "PBEsol": 1.33, "rev-vdW-DF2": 1.19}, {"member": "4 atoms", "note": "Its flat form's atoms differ in height by 0.9 Å, so that form isn't a level layer. Its own record lists doubts.", "r²SCAN+rVV10": 2.59, "PBEsol": 2.99, "rev-vdW-DF2": 2.65}, {"member": "5 atoms", "note": "Its flat form's atoms differ in height by 1.2 Å, so that form isn't a level layer. Its own record lists doubts.", "r²SCAN+rVV10": 1.55, "PBEsol": 1.92, "rev-vdW-DF2": 1.58}, {"member": "6 atoms", "note": "Its flat form's atoms differ in height by 1.1 Å, so that form isn't a level layer. Its own record lists doubts.", "r²SCAN+rVV10": 2.24, "PBEsol": 2.47, "rev-vdW-DF2": 2.27}], "agreement": {"margin": 0.05, "all methods": {"on_each_member's_sign": {"agree": 5, "disagree": 0}, "on_each_pair's_order": {"agree": 9, "disagree": 1}}, "PBEsol against r²SCAN+rVV10": {"on_each_member's_sign": {"agree": 5, "disagree": 0}, "on_each_pair's_order": {"agree": 9, "disagree": 0, "too_close_to_tell": 1}, "mean_difference": 0.334, "mean_absolute_difference_as_percent_of_the_mean_size": 18.7, "mean_absolute_difference_in_changes_between_members_as_percent_of_their_mean_size": 20.0}, "rev-vdW-DF2 against r²SCAN+rVV10": {"on_each_member's_sign": {"agree": 5, "disagree": 0}, "on_each_pair's_order": {"agree": 9, "disagree": 1}, "mean_difference": 0.086, "mean_absolute_difference_as_percent_of_the_mean_size": 4.8, "mean_absolute_difference_in_changes_between_members_as_percent_of_their_mean_size": 13.1}}}, {"quantity": "heaped less flat, for the whole cluster (positive if flat is lower), in eV", "methods_and_checks": ["Slab DFT in our DFT code, on the lowest flat and heaped clusters that a search with learned potentials and DFT found. Each semilocal method relaxed those, and any hybrid's or VASP's values are single points. A positive binding is a gain. One that breaks or much stretches a bond of the slab counts as reacted, and is used only where no other was found, or where most clusters react. A cluster is heaped if an atom sits on top of others, or stands over 1.2 Å above one and clearly further from the slab, so an upright one counts. Any other is called flat, and can be tilted, puckered or even three-dimensional. Either may be a saddle. This method missed our own marks against measurements. In r²SCAN+rVV10, dimers' binding on metals had a median error of 47% (0.09 eV; always guessing the measured median gives 34%), too strong in 6 of 14, with the right sign in 10 of 11 changes over 0.1 eV. Lone atoms' binding, nearly all on metals, had a median error of 26% (0.53 eV; always guessing the measured median gives 15%), too strong in 21 of 26, with the right sign in 48 of 62 changes over 0.1 eV. Whether the flat cluster of six is the lower gave the observed wetting in 50 of 59 pairs, and wrongly said 'wets' in 9 and 'does not wet' in 0, while guessing that metals alone are wetted gets 50. No nitride, silica or passivated face was among these. The search can miss a form's lowest cluster, and the slab, its mesh or a sheet's cell can be too small. A search of twice the effort from another seed, on 25 random pairs whose surface mostly stays intact, ended over 0.1 eV lower for 8 of 129 structures and as much higher for 1 (by at most 1.2 eV, or 11% of that one's binding against free atoms). It found 6 forms that the first hadn't, and missed 3. With a denser mesh (and a metal one layer thicker) or a wider sheet, the binding per atom of 12 clusters of four against free atoms moved by at most 0.09 eV (2%). Heaped less flat moved by at most 0.11 eV (10% of its mean size), but for one case whose new search missed the lowest heap, by 2.0 eV."], "members": [{"member": "3 atoms", "note": "Its flat form's atoms differ in height by 1.0 Å, so that form isn't a level layer. Its own record lists doubts.", "r²SCAN+rVV10": 0.09, "PBEsol": -0.03, "rev-vdW-DF2": -0.1}, {"member": "4 atoms", "note": "Its flat form's atoms differ in height by 0.9 Å, so that form isn't a level layer. Its own record lists doubts.", "r²SCAN+rVV10": -0.09, "PBEsol": -0.16, "rev-vdW-DF2": -0.08, "HSE06+D3(BJ)": -0.11}, {"member": "5 atoms", "note": "Its flat form's atoms differ in height by 1.2 Å, so that form isn't a level layer. Its own record lists doubts.", "r²SCAN+rVV10": -0.52, "PBEsol": -0.69, "rev-vdW-DF2": -0.49}, {"member": "6 atoms", "note": "Its flat form's atoms differ in height by 1.1 Å, so that form isn't a level layer. Its own record lists doubts.", "r²SCAN+rVV10": -0.96, "PBEsol": -1.08, "rev-vdW-DF2": -0.86, "HSE06+D3(BJ)": -0.77}], "agreement": {"margin": 0.05, "all methods": {"on_each_member's_sign": {"agree": 3, "disagree": 1}, "on_each_pair's_order": {"agree": 5, "disagree": 0, "too_close_to_tell": 1}}, "PBEsol against r²SCAN+rVV10": {"on_each_member's_sign": {"agree": 3, "disagree": 0, "too_close_to_tell": 1}, "on_each_pair's_order": {"agree": 6, "disagree": 0}, "mean_difference": -0.12, "mean_absolute_difference_as_percent_of_the_mean_size": 28.9, "mean_absolute_difference_in_changes_between_members_as_percent_of_their_mean_size": 8.4}, "rev-vdW-DF2 against r²SCAN+rVV10": {"on_each_member's_sign": {"agree": 3, "disagree": 1}, "on_each_pair's_order": {"agree": 5, "disagree": 0, "too_close_to_tell": 1}, "mean_difference": -0.0125, "mean_absolute_difference_as_percent_of_the_mean_size": 19.9, "mean_absolute_difference_in_changes_between_members_as_percent_of_their_mean_size": 24.9}, "HSE06+D3(BJ) against r²SCAN+rVV10": {"on_each_member's_sign": {"agree": 2, "disagree": 0}, "on_each_pair's_order": {"agree": 1, "disagree": 0}, "mean_difference": 0.085, "mean_absolute_difference_as_percent_of_the_mean_size": 20.0, "mean_absolute_difference_in_changes_between_members_as_percent_of_their_mean_size": 24.1}}}]}